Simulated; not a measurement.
{"property": "cleavage with guests", "host": "Cu", "host_structure": "fcc", "plane": "(1 1 1)", "guest": "H between sites", "coverage": "6.03 per nm², which is 1 in 3 of the plane's own cells", "series": ["The cleavage of fcc Cu on (1 1 1), with guests between sites, 1 in 3 cells", "The cleavage of fcc Cu on (1 1 1), with H between sites"], "definition": "The guests lie in an ordered sheet at the cut. The work of separation is the energy to part the crystal at a cut, per unit area, and so is the sum of the two new faces' energies. The rigid one moves the two sides apart with no atom relaxed, and the traction is its slope with the opening. The relaxed work's change for each guest is the guest's energy on the new face less that in the crystal, which is the segregation energy in Rice and Wang's theory of embrittlement. A negative one weakens the crystal. The number of guests is fixed, as in a fast fracture, and every cell is neutral. The relaxed work takes them from their lowest form in the crystal to their lowest on a face, and the rigid one parts the crystal as it has relaxed around them. The rigid values are those of one cut. The cut one layer further along, or one that leaves the guests on the other half, can be weaker. Other defects of the same atoms in the crystal, such as a guest on a host atom's site, with that atom pushed out, weren't searched, and may be lower. The z axis is the plane's normal, so a slab's upper face is (1 1 1).", "method": "r²SCAN in VASP 6.6.1 (a patched build), on 21 sites that are 14.4 Å thick, in a cell of 4.38 × 4.38 Å at 60°, with about 12.5 Å of vacuum once they're apart. The learned potential PET-MAD ranked the plane's cuts, of which r²SCAN's lowest was taken, and searched the clean faces for a reconstruction in this cell. It then relaxed the guest from a grid over the faces and from just under them, and from the crystal's empty spheres near the cut, in 125 relaxations. r²SCAN relaxed the lowest forms, and every value and structure here is DFT's. In the crystal the plane's lattice and the cell's lean were held, and its height relaxed on the coarser mesh, so the traction at no opening isn't quite zero. The guest was given no moment of its own in its relaxations. Proposed forms in which a layer peels off, or a whole dense plane of a clean face slides onto other sites, were left out, since in a metastable crystal they begin another phase. The slab's middle, with 3 of its atoms, was held as in the crystal. The rest was relaxed on 48 k-points, and the energy is on 144 k-points, with Methfessel–Paxton smearing of 0.3 eV and, where its faces differ, a dipole correction. A relaxation had that only if the slab has a gap and its two vacuum levels differ by over 1 eV. The closed cell has the same points in the plane, and its cut was opened by lengthening its third vector, with fewer points along that as it opens, which can move the curve's tail by up to 3% of the work. All values are from plane waves to 600 eV and the PAW datasets Cu_GW and H_GW. Stresses were corrected for the basis's Pulay stress. The clean cells were run without spin. PBEsol, RPBE and r²SCAN+rVV10 repeated the key energies, and the traction at r²SCAN's peak, as single points on its structures, strained to their own lattices, but for r²SCAN+rVV10, which is on r²SCAN's. The other functionals had the starting moments of r²SCAN's magnetic states, and tried no others. Bader's charges are from critic2. Neighbours are listed out to 3.08 Å, or to 1.22 times the nearest one's distance if that is more, and gaps are those on the k-mesh. There is no spin–orbit coupling, zero-point motion or temperature.", "known_errors": "On the cases calculated so far, the main method passed its check against published measurements, most of them taken from abstracts or at second hand: against hydrogen's measured heats of adsorption on metals, less those of solution, the sign was right in 16 of 16. The size was off by 27% (0.19 eV) at the median of 16, and typically 1.3 times the measured one, and the order was right in 96% of the pairs whose measurements differ by over 30%. In a few tests, a finer k-mesh, a thicker slab or single points in a second code, our DFT code, moved a guest's change in the relaxed work by about 0.01 eV, or under 1% of its cell's work. A harder search of 9 random cases moved none by over 0.01 eV. Those forms are included, but a face, or a guest on a site, may have a lower one too. The changes in the rigid work and the traction depend far more on the guest's form, and on how it lies to the cut: with N in AlN, two equally low forms give the first as 0.0 and −1.0 eV. ", "change_in_the_relaxed_work_eV_per_guest": {"r2SCAN": -0.76, "PBEsol": -0.66, "RPBE": -0.63, "r2SCAN+rVV10": -0.75}, "agreement_on_that_change": "The methods agree on the sign. They span 0.13 eV, or 19% of their mean size.", "change_in_the_relaxed_work_percent": {"r2SCAN": -23.3, "PBEsol": -19.6, "RPBE": -25.9, "r2SCAN+rVV10": -19.5}, "change_in_the_rigid_work_eV_per_guest": {"r2SCAN": -0.66, "PBEsol": -0.57, "RPBE": -0.51, "r2SCAN+rVV10": -0.65}, "change_in_the_peak_traction_percent": {"r2SCAN": -12.8, "PBEsol": -10.5, "RPBE": -10.1, "r2SCAN+rVV10": -12.6}, "agreement_on_the_traction's_change": "The methods agree on the sign. They span 2.7 percentage points, or 23% of their mean size.", "relaxed_work_of_separation_J_per_m2": {"with_guests": {"r2SCAN": 2.41, "PBEsol": 2.65, "RPBE": 1.651, "r2SCAN+rVV10": 3.0}, "clean": {"r2SCAN": 3.15, "PBEsol": 3.29, "RPBE": 2.23, "r2SCAN+rVV10": 3.73}}, "peak_traction_GPa": {"with_guests": {"r2SCAN": 19.3, "PBEsol": 21.2, "RPBE": 15.5, "r2SCAN+rVV10": 21.0}, "clean": {"r2SCAN": 22.1, "PBEsol": 23.7, "RPBE": 17.3, "r2SCAN+rVV10": 24.0}}, "cut": {"bonds_broken_in_the_cell": "9 Cu–Cu of 2.53 Å", "outermost_atoms": "3 Cu on both faces", "gap_between_its_atomic_planes_ang": 2.06}, "perfect_crystal_r2SCAN": {"space_group": "Fm-3m (225)", "conventional_cell_to_which_the_indices_refer": {"a_ang": 3.573}, "atoms": [{"element": "Cu", "neighbours_ang": "12 Cu at 2.527", "bader_charge_e": 0.0}]}, "guest_in_the_crystal_r2SCAN": {"distance_from_the_cut's_middle_ang": 0.0, "neighbours_ang": "6 Cu at 1.829", "bader_charge_e": -0.27, "expansion_along_the_normal_ang": 0.1, "starts_on_the_coarser_mesh": [{"start": "one of the search's", "ended": "as the one given"}, {"start": "one of the search's", "energy_eV": 0.23, "distance_from_the_cut's_middle_ang": 0.46, "neighbours_ang": "4 Cu at 1.641, 3 Cu at 2.925, 6 Cu at 2.964, 2 Cu at 3.083"}, {"start": "a shake of the best", "energy_eV": 0.0}], "structure": {"cell_ang": [[3.79, -2.188, 0.0], [3.79, 2.188, 0.0], [-1.263, 0.729, 14.54]], "atoms_ang": ["Cu 1.279 0.710 1.072", "Cu 2.525 1.450 3.137", "Cu 3.787 2.178 5.207", "Cu 5.052 2.908 7.267", "Cu 6.316 3.639 9.327", "Cu 7.579 4.367 11.397", "Cu 8.824 5.107 13.462", "Cu 3.786 0.742 1.071", "Cu 5.051 1.450 3.137", "Cu 6.314 2.180 5.206", "Cu 7.577 2.906 7.267", "Cu 8.841 3.636 9.327", "Cu 10.106 4.366 11.379", "Cu 11.389 5.106 13.463", "Cu 6.295 0.711 1.071", "Cu 7.577 1.450 3.155", "Cu 8.842 2.180 5.207", "Cu 10.106 2.910 7.267", "Cu 11.370 3.637 9.328", "Cu 12.632 4.367 11.397", "Cu 13.897 5.074 13.463", "H 11.369 3.638 -0.003"]}}, "guest_on_a_face_r2SCAN": {"face": "upper", "height_over_the_host's_outermost_atom_ang": 0.95, "neighbours_ang": "3 Cu at 1.724, 1 Cu at 3.066", "bader_charge_e": -0.28, "work_function_eV": 4.84, "starts_on_the_coarser_mesh": [{"start": "one of the search's", "ended": "as the one given"}, {"start": "one of the search's", "energy_eV": 0.0}, {"start": "a shake of the best", "energy_eV": 0.0}], "structure": {"cell_ang": [[3.79, -2.188, 0.0], [3.79, 2.188, 0.0], [0.0, 0.0, 24.9]], "atoms_ang": ["Cu 1.263 0.728 6.288", "Cu 2.526 1.457 8.331", "Cu 3.790 2.187 10.383", "Cu 5.054 2.917 12.439", "Cu 6.310 3.642 14.502", "Cu 7.581 4.376 16.507", "Cu 8.825 5.094 18.621", "Cu 3.790 0.729 6.288", "Cu 5.055 1.457 8.331", "Cu 6.317 2.187 10.382", "Cu 7.581 2.917 12.439", "Cu 8.851 3.642 14.502", "Cu 10.107 4.376 16.582", "Cu 11.371 5.127 18.621", "Cu 6.318 0.728 6.288", "Cu 7.581 1.460 8.331", "Cu 8.844 2.187 10.382", "Cu 10.107 2.917 12.439", "Cu 11.371 3.655 14.502", "Cu 12.634 4.376 16.582", "Cu 13.916 5.094 18.621", "H 3.790 2.187 19.573"]}}, "clean_slab_r2SCAN": {"work_function_eV": 4.85, "largest_move_from_the_crystal's_sites_ang": 0.03}, "rigid_opening_with_guests_r2SCAN": {"columns": ["opening_ang", "energy_J_per_m2", "traction_GPa"], "rows": ["0 | 0.0 | 0.09", "0.25 | 0.252 | 16.6", "0.45 | 0.62 | 19.3", "0.65 | 0.995 | 18.0", "0.9 | 1.402 | 14.5", "1.4 | 1.955 | 8.12", "2.2 | 2.34 | 2.45", "apart | 2.513 | –"]}, "rigid_opening_clean_r2SCAN": {"columns": ["opening_ang", "energy_J_per_m2", "traction_GPa"], "rows": ["0 | 0.0 | -0.07", "0.25 | 0.282 | 18.6", "0.45 | 0.702 | 22.1", "0.65 | 1.141 | 21.2", "0.9 | 1.628 | 17.7", "1.4 | 2.323 | 10.6", "2.2 | 2.871 | 4.16", "apart | 3.151 | –"]}, "run_times": ["r²SCAN relaxation of the crystal, in VASP (1 atoms): 227 s on 16 vCPUs (AMD EPYC).", "a search of cuts and their faces on the learned potential PET-MAD (7 atoms): 66 s on 16 vCPUs (Intel Xeon).", "r²SCAN relaxation of a slab, in VASP (7 atoms): 104 s on 16 vCPUs (AMD EPYC).", "r²SCAN relaxation of a slab, from a shake, in VASP (7 atoms): 236 s on 16 vCPUs (AMD EPYC).", "a search of faces in a wider cell on the learned potential PET-MAD (21 atoms): 143 s on 16 vCPUs (Intel Xeon).", "r²SCAN relaxation of a slab, in VASP, 3 runs (21 to 22 atoms): 180 to 422 s each on 32 vCPUs (AMD EPYC).", "r²SCAN relaxation of a slab, from a shake, in VASP, 2 runs (21 to 22 atoms): 922 to 1,234 s each on 32 vCPUs (AMD EPYC).", "a search of a guest's sites on the learned potential PET-MAD (21 atoms): 76 s on 16 vCPUs (AMD EPYC).", "r²SCAN single point of the closed cell, in VASP, 3 runs (21 to 22 atoms): 164 to 1,071 s each on 32 vCPUs (AMD EPYC).", "r²SCAN single point of a slab, in VASP, 4 runs (21 to 22 atoms): 316 to 491 s each on 32 vCPUs (AMD EPYC).", "r²SCAN single point of a partly opened cut, in VASP, 12 runs (21 to 22 atoms): 318 to 1,044 s each on 32 vCPUs (AMD EPYC, Intel Xeon).", "PBEsol relaxation of the crystal, in VASP (1 atoms): 38 s on 16 vCPUs (AMD EPYC).", "PBEsol single point of the closed cell, in VASP, 2 runs (21 to 22 atoms): 405 to 495 s each on 32 vCPUs (AMD EPYC, Intel Xeon).", "PBEsol single point of a slab, in VASP, 4 runs (21 to 22 atoms): 108 to 430 s each on 32 vCPUs (AMD EPYC, Intel Xeon).", "PBEsol single point of a partly opened cut, in VASP, 2 runs (21 to 22 atoms): 450 to 458 s each on 32 vCPUs (AMD EPYC).", "RPBE relaxation of the crystal, in VASP (1 atoms): 43 s on 16 vCPUs (AMD EPYC).", "RPBE single point of the closed cell, in VASP, 2 runs (21 to 22 atoms): 334 to 544 s each on 32 vCPUs (AMD EPYC, Intel Xeon).", "RPBE single point of a slab, in VASP, 4 runs (21 to 22 atoms): 114 to 679 s each on 32 vCPUs (AMD EPYC).", "RPBE single point of a partly opened cut, in VASP, 2 runs (21 to 22 atoms): 272 to 550 s each on 32 vCPUs (AMD EPYC, Intel Xeon).", "r²SCAN+rVV10 single point of the closed cell, in VASP, 2 runs (21 to 22 atoms): 555 to 921 s each on 32 vCPUs (AMD EPYC, Intel Xeon).", "r²SCAN+rVV10 single point of a slab, in VASP, 4 runs (21 to 22 atoms): 225 to 663 s each on 32 vCPUs (AMD EPYC, Intel Xeon).", "r²SCAN+rVV10 single point of a partly opened cut, in VASP, 2 runs (21 to 22 atoms): 608 to 629 s each on 32 vCPUs (AMD EPYC, Intel Xeon).", "a search of a guest's sites under the faces on the learned potential PET-MAD (21 atoms): 27 s on 16 vCPUs (Intel Xeon).", "a search of a guest's sites in the crystal on the learned potential PET-MAD (21 atoms): 69 s on 16 vCPUs (AMD EPYC).", "r²SCAN relaxation of the crystal with its guest, in VASP, 2 runs (22 atoms): 282 to 435 s each on 32 vCPUs (AMD EPYC).", "r²SCAN relaxation of the crystal with its guest, from a shake, in VASP (22 atoms): 791 s on 32 vCPUs (AMD EPYC)."]}